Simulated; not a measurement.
{"title": "Ordered monolayers of R–C≡CH (R = 1H,1H,2H,2H-perfluorodecyl) on bare Ru(0001)", "method": "Plane-wave PAW DFT in VASP 6.6.1, at 0 K with no vibrations. rev-vdW-DF2 relaxed the structures, and r²SCAN+rVV10, optB88-vdW and BEEF-vdW are single points on those. The three vdW-DFs use VASP's recommended PAW datasets at 500 eV, and r²SCAN+rVV10 harder ones at 600 eV. The single points have real-space projectors, a dipole correction and on a metal a finer mesh of k-points than the relaxations. Smearing is Gaussian, of 0.15 eV on a metal and otherwise 0.03, and energies are extrapolated to none. At each density, rigid molecules with extended chains were packed from random starts, the learned potential PET-MAD-S with D3 relaxed and varied the best of those, and DFT relaxed the lowest few. The free molecule is the lowest of up to four conformers, with its chain extended.", "known_errors": "This kind of calculation missed our marks against measured monolayers, each of which was compared at its measured density, or else at the one with the lowest energy per molecule. For 33 layers the change of work function was off by 0.5 to 0.6 eV (69 to 87%, by the functional), mostly too negative, which is about as poor as guessing one value. Only 8 of those were measured from a clean face, and there rev-vdW-DF2 was off by 0.4 eV (56%). The tilts of 22 were off by 23° (109%), mostly too large. The thicknesses of 13 were off by 18%, and the densities of 18 by 19%, both mostly too small. The energies are unchecked. A second, harder search of 55 random layers found a packing over 0.1 eV lower for 3 of them, by up to 0.3 eV (16%). It moved their changes of work function, which depend strongly on the packing, by about 0.14 eV (12%) on average, and by up to 1.6 eV. Finer k-points moved 16 layers' energies by at most 0.02 eV (0.3% on average). The layer is a perfect crystal with at most three molecules in its cell, on a flat face. So small a cell can space the heads unevenly, which overstates a layer's crowding. A real layer has disordered chains, domains and pinholes, and may rebuild the face, as thiolates do on Cu, Ag and Au by binding adatoms. The search started from the stated form of the head, with acidic protons free to move, so another form may be lower. No barrier to forming the layer, or to its falling apart, was calculated. The energies leave out the entropy that a gas loses on binding, and any solvent, so they don't by themselves say which density forms. ", "face": {"name": "bare Ru(0001)", "made": "The slab was cut from the bulk crystal, with 4 atomic layers. The lowest 2 are held at the bulk's places. It keeps the lattice constants of r²SCAN+rVV10, and was relaxed again in each layer's own cell."}, "molecule": {"formula": "C₁₂H₅F₁₇", "smiles": "C#CCCC(F)(F)C(F)(F)C(F)(F)C(F)(F)C(F)(F)C(F)(F)C(F)(F)C(F)(F)F", "R": "1H,1H,2H,2H-perfluorodecyl"}, "equation": "R–C≡CH → RCC* + ½ H₂", "notation": "* marks what is on the face, and a negative energy is downhill from the clean face and the gas. A tilt is from the face's normal, and the thickness runs from the clean face's highest atom to each molecule's highest, both other than H, and is averaged over the cell's molecules. The change of work function is that of the vacuum level over the face, against that under the slab.", "layers": [{"molecules_per_nm²": 3.17, "area_per_molecule_Å²": 31.5, "molecules_in_the_cell": 2, "k_points": "4×8", "energy_of_the_equation_per_molecule_eV": {"rev-vdW-DF2": -3.26, "r²SCAN+rVV10": -3.63, "optB88-vdW": -3.49, "BEEF-vdW": -2.88}, "energy_per_area_in_rev-vdW-DF2_eV_per_nm²": -10.4, "change_of_work_function_eV": {"rev-vdW-DF2": 0.32, "r²SCAN+rVV10": 0.33, "optB88-vdW": 0.36, "BEEF-vdW": 0.48}, "work_function_of_the_clean_slab_eV": {"rev-vdW-DF2": 5.35, "r²SCAN+rVV10": 5.18, "optB88-vdW": 5.32, "BEEF-vdW": 5.24}, "tilt_of_each_tail_degrees": [36, 31], "thickness_Å": 13.7, "gauche_bonds_within_the_cell's_tails": 0, "each_molecule's_bonds_to_the_face_Å": ["C–Ru 1.97, C–Ru 2.10, C–Ru 2.11, C–Ru 2.20, C–Ru 2.22, C–Ru 2.37", "C–Ru 1.97, C–Ru 2.10, C–Ru 2.12, C–Ru 2.18, C–Ru 2.22, C–Ru 2.39"], "packings_relaxed_with_the_potential": 80, "DFT's_other_packings_above_it_eV_per_molecule": [0.03, 0.16]}, {"molecules_per_nm²": 2.65, "area_per_molecule_Å²": 37.8, "molecules_in_the_cell": 1, "k_points": "6×8", "energy_of_the_equation_per_molecule_eV": {"rev-vdW-DF2": -3.29, "r²SCAN+rVV10": -3.69, "optB88-vdW": -3.52, "BEEF-vdW": -2.83}, "energy_per_area_in_rev-vdW-DF2_eV_per_nm²": -8.7, "change_of_work_function_eV": {"rev-vdW-DF2": 0.41, "r²SCAN+rVV10": 0.42, "optB88-vdW": 0.45, "BEEF-vdW": 0.55}, "work_function_of_the_clean_slab_eV": {"rev-vdW-DF2": 5.35, "r²SCAN+rVV10": 5.18, "optB88-vdW": 5.33, "BEEF-vdW": 5.24}, "tilt_of_each_tail_degrees": [49], "thickness_Å": 11.3, "gauche_bonds_within_the_cell's_tails": 0, "each_molecule's_bonds_to_the_face_Å": ["C–Ru 1.97, C–Ru 2.07, C–Ru 2.09, C–Ru 2.20, C–Ru 2.26, C–Ru 2.32"], "packings_relaxed_with_the_potential": 56, "DFT's_other_packings_above_it_eV_per_molecule": [0.04, 0.09]}, {"molecules_per_nm²": 2.27, "area_per_molecule_Å²": 44.1, "molecules_in_the_cell": 1, "k_points": "7×7", "energy_of_the_equation_per_molecule_eV": {"rev-vdW-DF2": -3.19, "r²SCAN+rVV10": -3.56, "optB88-vdW": -3.36, "BEEF-vdW": -2.71}, "energy_per_area_in_rev-vdW-DF2_eV_per_nm²": -7.2, "change_of_work_function_eV": {"rev-vdW-DF2": 0.22, "r²SCAN+rVV10": 0.22, "optB88-vdW": 0.25, "BEEF-vdW": 0.36}, "work_function_of_the_clean_slab_eV": {"rev-vdW-DF2": 5.34, "r²SCAN+rVV10": 5.16, "optB88-vdW": 5.32, "BEEF-vdW": 5.23}, "tilt_of_each_tail_degrees": [52], "thickness_Å": 11.3, "gauche_bonds_within_the_cell's_tails": 0, "each_molecule's_bonds_to_the_face_Å": ["C–Ru 1.96, C–Ru 2.08, C–Ru 2.09, C–Ru 2.21, C–Ru 2.21, C–Ru 2.48"], "packings_relaxed_with_the_potential": 55, "DFT's_other_packings_above_it_eV_per_molecule": [0.0, 0.01]}], "between_the_densities": {"molecules_per_nm²_with_the_lowest_energy_per_molecule": {"rev-vdW-DF2": 2.65, "r²SCAN+rVV10": 2.65, "optB88-vdW": 2.65, "BEEF-vdW": 3.17}, "one_density_is_within_0.05_eV_of_the_lowest_in_every_method": true, "energy_of_each_added_molecule_eV": {"from 2.27 to 2.65 per nm²": {"rev-vdW-DF2": -3.9, "r²SCAN+rVV10": -4.5, "optB88-vdW": -4.5, "BEEF-vdW": -3.6}, "from 2.65 to 3.17 per nm²": {"rev-vdW-DF2": -3.1, "r²SCAN+rVV10": -3.3, "optB88-vdW": -3.4, "BEEF-vdW": -3.1}}, "note": "An added molecule's energy is a small difference between two layers, which magnifies their errors several times."}, "structure_of_one_layer": {"molecules_per_nm²": 3.17, "cell_Å": [[1.348, 11.678, 0.0], [-5.394, 0.0, 0.0], [0.0, 0.0, 42.0]], "atoms_Å": ["Ru -2.70 1.56 1.00 held", "Ru -1.35 0.78 3.13 held", "Ru -2.71 1.55 5.24", "Ru -1.26 0.75 7.39", "Ru -4.05 3.89 1.00 held", "Ru -2.70 3.11 3.13 held", "Ru -4.05 3.90 5.24", "Ru -2.69 3.23 7.37", "Ru 0.00 1.56 1.00 held", "Ru -4.05 0.78 3.13 held", "Ru -0.00 1.54 5.28", "Ru -4.03 0.80 7.42", "Ru -1.35 3.89 1.00 held", "Ru 0.00 3.11 3.13 held", "Ru -1.36 3.89 5.27", "Ru -0.06 3.13 7.36", "Ru -2.70 6.23 1.00 held", "Ru -1.35 5.45 3.13 held", "Ru -2.70 6.21 5.24", "Ru -1.33 5.51 7.33", "Ru -4.05 8.56 1.00 held", "Ru -2.70 7.79 3.13 held", "Ru -4.05 8.56 5.24", "Ru -2.60 7.74 7.37", "Ru 0.00 6.23 1.00 held", "Ru -4.05 5.45 3.13 held", "Ru 0.00 6.24 5.26", "Ru -4.05 5.41 7.32", "Ru -1.35 8.56 1.00 held", "Ru 0.00 7.79 3.13 held", "Ru -1.34 8.55 5.28", "Ru 0.01 7.77 7.42", "Ru -2.70 10.90 1.00 held", "Ru -1.35 10.12 3.13 held", "Ru -2.71 10.90 5.28", "Ru -1.40 10.09 7.35", "Ru 0.00 10.90 1.00 held", "Ru -4.05 10.12 3.13 held", "Ru -0.00 10.90 5.24", "Ru -4.03 10.22 7.39", "C -2.72 1.58 8.67", "C -1.55 2.26 8.99", "C -0.93 2.67 10.29", "C -1.78 3.73 11.02", "C -0.95 4.43 12.08", "F -0.28 3.51 12.85", "F 0.01 5.22 11.47", "C -1.80 5.34 13.03", "F -2.81 4.56 13.52", "F -2.34 6.36 12.29", "C -1.02 5.97 14.24", "F -0.53 4.96 15.02", "F 0.01 6.70 13.74", "C -1.89 6.90 15.16", "F -2.09 8.08 14.51", "F -3.09 6.31 15.39", "C -1.22 7.18 16.56", "F 0.13 7.29 16.40", "F -1.49 6.13 17.38", "C -1.72 8.50 17.26", "F -1.09 9.56 16.67", "F -3.06 8.63 17.07", "C -1.43 8.53 18.80", "F -2.33 7.73 19.43", "F -0.17 8.05 19.03", "C -1.51 9.95 19.44", "F -0.46 10.72 19.07", "F -2.66 10.57 19.09", "F -1.49 9.82 20.79", "H 0.09 3.08 10.11", "H -0.81 1.78 10.93", "H -2.14 4.50 10.30", "H -2.66 3.26 11.48", "C -4.06 8.53 8.67", "C -2.88 9.18 8.98", "C -2.19 9.51 10.28", "C -3.10 10.28 11.25", "C -2.26 10.98 12.29", "F -1.29 10.13 12.79", "F -1.57 12.04 11.69", "C -3.08 11.54 13.49", "F -3.60 10.46 14.16", "F -4.13 12.27 12.98", "C -2.28 12.46 14.48", "F -1.14 11.81 14.86", "F -1.94 13.59 13.80", "C -3.05 12.87 15.79", "F -4.14 13.62 15.43", "F -3.47 11.75 16.43", "C -2.18 13.71 16.79", "F -1.53 14.70 16.12", "F -1.25 12.88 17.35", "C -3.02 14.37 17.95", "F -3.66 15.47 17.44", "F -3.95 13.49 18.40", "C -2.14 14.83 19.16", "F -1.79 13.73 19.89", "F -1.01 15.44 18.70", "C -2.85 15.82 20.14", "F -3.04 17.02 19.56", "F -4.04 15.33 20.54", "F -2.06 15.99 21.23", "H -1.28 10.10 10.08", "H -1.86 8.56 10.74", "H -3.68 11.05 10.70", "H -3.82 9.61 11.74"]}, "run_times": ["rev-vdW-DF2 relaxation of a molecule in VASP, with the learned potential PET-MAD-S choosing the steps (34 atoms): 715 s on 32 vCPUs (AMD EPYC).", "single points of a molecule in VASP, in rev-vdW-DF2, optB88-vdW, BEEF-vdW (34 atoms): 3,075 s on 32 vCPUs (AMD EPYC).", "single points of a molecule in VASP, in r²SCAN+rVV10 (34 atoms): 609 s on 32 vCPUs (AMD EPYC).", "single points of a molecule in VASP, in rev-vdW-DF2, optB88-vdW (34 atoms): 1,267 s on 32 vCPUs (AMD EPYC).", "rev-vdW-DF2 relaxation of a molecule in VASP, with the learned potential PET-MAD-S choosing the steps (2 atoms): 160 s on 8 vCPUs (AMD EPYC).", "single points of a molecule in VASP, in rev-vdW-DF2, optB88-vdW, BEEF-vdW (2 atoms): 206 s on 8 vCPUs (AMD EPYC).", "single points of a molecule in VASP, in r²SCAN+rVV10 (2 atoms): 183 s on 8 vCPUs (AMD EPYC).", "search over packings with the learned potential PET-MAD-S and D3 (106 atoms): 480 s on 32 vCPUs (Intel Xeon).", "rev-vdW-DF2 relaxation in VASP, with the learned potential PET-MAD-S choosing the steps, 9 runs (57 to 106 atoms): 1,335 to 14,070 s each on 32 vCPUs (AMD EPYC, Intel Xeon).", "rev-vdW-DF2 relaxation in VASP, with the learned potential PET-MAD-S choosing the steps, 6 runs (24 to 40 atoms): 1,340 to 4,198 s each on 16 vCPUs (AMD EPYC).", "single points in VASP, in rev-vdW-DF2, optB88-vdW, BEEF-vdW, 3 runs (57 to 106 atoms): 4,028 to 11,688 s each on 32 vCPUs (AMD EPYC).", "single points in VASP, with no result as it ran out of memory: 5,587 s on 32 vCPUs (AMD EPYC).", "single points in VASP, in r²SCAN+rVV10 (106 atoms): 14,221 s on 60 vCPUs (Intel Xeon).", "single points in VASP, in rev-vdW-DF2, with spin, 3 runs (57 to 106 atoms): 1,027 to 3,609 s each on 32 vCPUs (AMD EPYC).", "single points in VASP, in rev-vdW-DF2, optB88-vdW, BEEF-vdW, 3 runs (24 to 40 atoms): 4,356 to 14,308 s each on 16 vCPUs (AMD EPYC).", "single points in VASP, in r²SCAN+rVV10, 5 runs (24 to 61 atoms): 4,622 to 9,531 s each on 32 vCPUs (AMD EPYC, Intel Xeon).", "search over packings with the learned potential PET-MAD-S and D3, 2 runs (57 to 61 atoms): 256 to 280 s each on 16 vCPUs (AMD EPYC)."]}